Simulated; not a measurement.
{"formula": "Ra2RhNbO6", "space_group": "Fm-3m", "property": "Bader charges", "method": {"name": "r²SCAN, with Bader's analysis of the density", "program": "our DFT code", "known_error": "In our tests on over 100 crystals, our DFT code's and VASP's mean charges of an element differed by 0.01 e in the median, and by about 0.3 e at most, in perchlorates, where our DFT code's match a calculation with all the electrons."}, "notes": ["A Bader charge is not an oxidation state: in a salt it's usually smaller, and in an alloy it also counts how the atoms share the space.", "Our own script averages the atoms' charges, and gives any maximum of the density on a bond between two like atoms of a non-metal or metalloid to those atoms.", "The values leave out spin–orbit coupling.", "The remaining notes are on the crystal's structure and ground state.", "Nearly all the compounds of Ra from which the hull is built are copies of like elements' compounds, so a missing competing phase is likelier than usual.", "In our tests on compounds of Rh, Ir, Pd, Pt or Au with oxygen or a halogen, the gap in r²SCAN was typically 30 to 50% narrower than HSE06's, which may itself be too wide."], "structure": {"cell": {"a": 8.201}, "sites": [["Ra", "8c", 0.25, 0.25, 0.25], ["Rh", "4a", 0, 0, 0], ["Nb", "4b", 0.5, 0.5, 0.5], ["O", "24e", 0.2552, 0, 0]], "relaxed_in": "r²SCAN", "starting_structure": "a guess, made by putting other elements into another crystal's structure, with its cell estimated from like compounds, by learned potentials and a fit to DFT's volumes"}, "values": {"mean_charges_e": {"Ra": 1.63, "Rh": 1.4, "Nb": 2.74, "O": -1.23}, "mean_basin_volumes_Å3": {"Ra": 22.9, "Rh": 11.9, "Nb": 9.0, "O": 11.8}}, "ground_state": {"method": "r²SCAN", "program": "our DFT code", "energy_above_hull_meV_per_atom": 0, "magnetic_order": "none"}, "run_times": {"this_property": ["Our DFT code, r²SCAN single point with Bader charges (10 atoms, 7×7×7 k-mesh): 14 s on 4 vCPUs (Intel Xeon)."]}}